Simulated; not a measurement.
{"formula": "Sr6Se5", "space_group": "C2/m", "property": "orbital make-up of the electronic states", "method": {"name": "r²SCAN+rVV10, with Löwdin's projections of the states", "program": "our DFT code", "known_error": "In our tests on 61 crystals, our DFT code and VASP agreed within 0.05 eV on a centre and 1 point on a share nine times in ten, but another choice of orbitals often changes a share by 10 to 60% of itself, and typically moves a centre by 0.1 eV, or by 0.3 for an early metal's d and 0.7 for a metal's p."}, "notes": ["Our DFT code projects the states on free atoms' orbitals, made orthogonal by Löwdin's method, and our own script averages over energy, so counts and shares are approximate.", "A shell's centre is the mean energy of the middle 80% of its filled states, over all its element's atoms, and its marks are the means around their 10% and 90% points. Its count includes its share of the bonds, so a formally empty shell has one too.", "Energies are from the valence-band top, and states are counted down to −17 eV. A shell may have gaps between its marks, so its centre is a mean and needn't be a level. Weight in a distant band can pull a mark far out, and the centre too.", "The shares of the highest filled and the lowest empty state are means over any states that are degenerate with them. Those within 0.3 eV can differ, since a flatter band nearby can outweigh that state.", "The rest of the states lies in shells that aren't named, such as most elements' outer s, or in no orbital, as between the atoms. Most metals' empty p shells aren't projected on, so their neighbours' counts and shares take in part of that weight.", "The empty d shell of Sr is projected on for the shares, and not for the counts.", "The d shell of Sr is wide enough to take in part of the neighbours' states, so its weight in the filled states can be too high.", "These states are calculated without spin–orbit coupling, which would split Se 4p."], "caution": "The crystal's structure or ground state is in some doubt; see the notes after the results.", "values": {"filled_shells": {"Se 4p": {"electrons_per_atom": 5.4, "centre_eV": -3.51, "lower_mark_eV": -4.3, "upper_mark_eV": -2.9}}, "shares_within_0.3_eV_of_the_valence_band_top_percent": {"Sr 4d": 54, "Se 4p": 7, "the rest": 39}, "shares_within_0.3_eV_of_the_conduction_band_bottom_percent": {"Sr 4d": 95, "Se 4p": 1, "the rest": 3}, "shares_of_the_highest_filled_state_percent": {"Sr 4d": 55, "Se 4p": 7, "the rest": 38}, "shares_of_the_lowest_empty_state_percent": {"Sr 4d": 98, "the rest": 2}}, "structure": {"cell": {"a": 7.625, "b": 13.206, "c": 7.627, "beta": 109.5}, "sites": [["Sr", "4i", 0.252, 0, 0.7492], ["Sr", "8j", 0.2482, 0.3346, 0.7484], ["Se", "2a", 0, 0, 0], ["Se", "4g", 0, 0.3322, 0], ["Se", "4h", 0, 0.1665, 0.5]], "relaxed_in": "r²SCAN+rVV10", "starting_structure": "a guess, made by putting other elements into a known structure and scaling its cell"}, "ground_state": {"method": "r²SCAN+rVV10", "program": "our DFT code", "energy_above_hull_meV_per_atom": 43, "magnetic_order": "none"}, "notes_on_the_results": {"notes": ["The remaining notes are on the crystal's structure and ground state.", "In r²SCAN+rVV10, a gap as narrow as this crystal's is often half the real one, or less."]}, "run_times": {"this_property": ["Our DFT code, r²SCAN+rVV10 single point with density of states, 2 runs (11 atoms, 100 k-points, 648-point k-mesh for the density of states): 43 s each on 16 vCPUs (AMD EPYC).", "Of these, the runs added for the analysis of the shells (methods run: r²SCAN+rVV10) used 11 vCPU-minutes.", "Of these, the runs added for the analysis of the band edges (methods run: r²SCAN+rVV10) used 11 vCPU-minutes.", "A calculation may also rest on runs that weren't added for it."]}}